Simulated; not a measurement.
{"formula": "Pb4P6N12S", "space_group": "I-43m", "property": "band gap", "method": {"name": "HSE06, without phonons or spin–orbit coupling, but for the values that name the coupling", "program": "dft", "known_error": "In our tests on 56 compounds of Tl, Pb or Bi, HSE06 without spin–orbit coupling missed the measured gap by 0.5 eV on average, and was usually too wide."}, "notes": ["The change that spin–orbit coupling makes to the gap is from HSE06 made self-consistent with it.", "In our tests on 16 gaps under 4 eV, HSE06 with the coupling was 0.2 eV narrower than measured on average, and it can be 1 eV narrower in an ionic crystal."], "structure": {"cell": {"a": 8.868}, "sites": [["Pb", "8c", 0.1818, 0.1818, 0.1818], ["P", "12d", 0.25, 0.5, 0], ["N", "24g", 0.1505, 0.1505, 0.466], ["S", "2a", 0, 0, 0]], "relaxed_in": "r²SCAN", "starting_structure": "a guess, made by putting other elements into another crystal's structure, and relaxing or resizing it with learned potentials"}, "values": {"band_gap_eV": 3.12, "gap_type": "indirect", "valence_top_at": "N", "conduction_bottom_at": "H", "least_direct_gap_eV": 3.29, "least_direct_gap_at": "H", "band_gap_with_spin_orbit_eV": 2.94, "least_direct_gap_with_spin_orbit_eV": 3.1}, "ground_state": {"method": "r²SCAN", "program": "dft", "energy_above_hull_meV_per_atom": 0, "band_gap_eV": 2.58, "band_gap_with_spin_orbit_eV": 2.4, "magnetic_order": "none"}, "run_times": {"this_property": ["HSE06 single point with band energies, 2 runs (23 atoms, 3×3×3 k-mesh, bands at 3 k-points): 22 to 23 s each on 16 vCPUs (AMD EPYC).", "HSE06+SOC single point with band energies (23 atoms, 3×3×3 k-mesh, bands at 3 k-points): 7.1 min on 32 vCPUs (Intel Xeon).", "Together these used 4.0 vCPU-hours."]}}